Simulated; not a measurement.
{"series": "Adsorption of the hydrogen halides on Si(111), with one CH₃ on each top Si atom", "what_changes": "the halogen", "about": "These values are gathered from the members' own records, and the series may have further members that aren't given here. A pair of members is compared in the methods that have both. The methods disagree on it if two put it in opposite orders, each by more than any stated margin, and it's otherwise too close to tell if one is within that margin. Signs are counted likewise. A percentage is null where the mean size is within the margin. Agreement between methods doesn't show that they're right.", "quantities": [{"quantity": "adsorption energy, in eV", "methods_and_checks": ["Plane-wave PAW DFT, with one adsorbate in a periodic slab's cell. A learned potential proposed the poses, r²SCAN+rVV10 relaxed the best, and the other functionals took its lowest structure, which they relaxed again on metals and left as it was elsewhere, so another form may be lower in them. Each value is for the lowest structure found in which the adsorbate stays whole, counted from the clean slab and the free adsorbate, and is negative for binding. A member that reacted in every start, or in effect in its lowest structure, is missing. Reactions weren't searched for and no barrier was calculated, so a member with no remark on a lower product may be only metastable too. Members can also differ in their cell, as each one's coverage shows, and unlike surfaces in their slab's thickness and in how fully they're ended."], "members": [{"member": "HF", "note": "0.9 per nm²; no bond to the surface; its class is unchecked against measurements", "r²SCAN+rVV10": -0.16, "rev-vdW-DF2": -0.12, "RPBE-D3": -0.13, "HSE06-D3": -0.13, "ωB97M-V": -0.12}, {"member": "HCl", "note": "0.9 per nm²; no bond to the surface; its class is unchecked against measurements", "r²SCAN+rVV10": -0.14, "rev-vdW-DF2": -0.13, "RPBE-D3": -0.15, "HSE06-D3": -0.15, "ωB97M-V": -0.13}, {"member": "HBr", "note": "0.9 per nm²; no bond to the surface; its class is unchecked against measurements", "r²SCAN+rVV10": -0.15, "rev-vdW-DF2": -0.13, "RPBE-D3": -0.15, "HSE06-D3": -0.17, "ωB97M-V": -0.14}], "agreement": {"margin": 0.05, "all methods": {"on_each_member's_sign": {"agree": 3, "disagree": 0}, "on_each_pair's_order": {"agree": 0, "disagree": 0, "too_close_to_tell": 3}}, "rev-vdW-DF2 against r²SCAN+rVV10": {"on_each_member's_sign": {"agree": 3, "disagree": 0}, "on_each_pair's_order": {"agree": 0, "disagree": 0, "too_close_to_tell": 3}, "mean_difference": 0.0233, "mean_absolute_difference_as_percent_of_the_mean_size": 15.6, "mean_absolute_difference_in_changes_between_members_as_percent_of_their_mean_size": null}, "RPBE-D3 against r²SCAN+rVV10": {"on_each_member's_sign": {"agree": 3, "disagree": 0}, "on_each_pair's_order": {"agree": 0, "disagree": 0, "too_close_to_tell": 3}, "mean_difference": 0.00667, "mean_absolute_difference_as_percent_of_the_mean_size": 8.9, "mean_absolute_difference_in_changes_between_members_as_percent_of_their_mean_size": null}, "HSE06-D3 against r²SCAN+rVV10": {"on_each_member's_sign": {"agree": 3, "disagree": 0}, "on_each_pair's_order": {"agree": 0, "disagree": 0, "too_close_to_tell": 3}, "mean_difference": 0.0, "mean_absolute_difference_as_percent_of_the_mean_size": 13.3, "mean_absolute_difference_in_changes_between_members_as_percent_of_their_mean_size": null}, "ωB97M-V against r²SCAN+rVV10": {"on_each_member's_sign": {"agree": 3, "disagree": 0}, "on_each_pair's_order": {"agree": 0, "disagree": 0, "too_close_to_tell": 3}, "mean_difference": 0.02, "mean_absolute_difference_as_percent_of_the_mean_size": 13.3, "mean_absolute_difference_in_changes_between_members_as_percent_of_their_mean_size": null}}}]}